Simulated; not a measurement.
{"formula": "AuTi2S4", "space_group": "Fd-3m", "property": "magnetic ordering temperature, exchange couplings and magnons", "method": {"name": "r²SCAN linear response, with a classical Monte Carlo", "program": "The DFT code and UppASD 6.0.2"}, "notes": ["The spins are turned slightly, with all the electrons free to relax, and the energy is mapped on E = −Σ J e·e over pairs of unit vectors, so a positive J favours parallel spins.", "The Curie–Weiss temperature is much rougher than an ordering temperature, and can have the wrong sign where couplings compete.", "A coupling's neighbours are the number of such pairs that an atom of its first site has, on average.", "The values leave out spin–orbit coupling.", "The remaining notes are on the crystal's structure and ground state.", "Without a U, r²SCAN can turn an insulating sulfide or selenide with moments into a metal, as r²SCAN did GaV₄S₈ in our tests, though most such metals had no gap in HSE06 either."], "caution": "Some of these results are doubtful; see the notes after them.", "structure": {"origin_choice": 2, "cell": {"a": 10.26}, "sites": [["Au", "8a", 0.125, 0.125, 0.125], ["Ti", "16d", 0.5, 0.5, 0.5], ["S", "32e", 0.2607, 0.2607, 0.2607]], "relaxed_in": "r²SCAN", "starting_structure": "a guess, made by putting other elements into another crystal's structure, and relaxing or resizing it with learned potentials"}, "values": {"curie_temperature_K": 161, "mean_field_temperature_K": 223, "curie_weiss_temperature_K": 223, "model_keeps_the_order": true, "magnon_bandwidth_meV": 354, "spin_wave_stiffness_meV_Å2": 820, "exchange_stiffness_pJ_per_m": 2.2, "mean_spins_with_what_they_induce_μB": {"Ti": 0.44}, "chief_couplings": [{"pair": "Ti–Ti", "distance_Å": 3.63, "neighbours": 6, "J_meV": 8.5}, {"pair": "Ti–Ti", "distance_Å": 7.25, "neighbours": 6, "J_meV": 1.3}, {"pair": "Ti–Ti", "distance_Å": 7.25, "neighbours": 6, "J_meV": 0.0}, {"pair": "Ti–Ti", "distance_Å": 9.6, "neighbours": 24, "J_meV": -0.15}]}, "ground_state": {"method": "r²SCAN", "program": "dft", "energy_above_hull_meV_per_atom": 88, "magnetic_order": "ferromagnetic"}, "notes_on_the_results": {"notes": ["In this calculation it is a metal.", "All of one atom's couplings add up to: Ti +57.6 meV. The model fades them out between 12 and 24 Å, and each sum is of the faded ones, though the chief couplings are given whole.", "In the model this order is stable against every small turn, so no spiral, canting or other order lies lower.", "Moments this small change their size as they turn, which the model leaves out, so the temperatures may be wrong by a factor of two or more.", "The magnons are from linear spin-wave theory without anisotropy. The higher magnons would be broadened by the electrons' spin flips. The model holds these small moments at a fixed size, so its magnons may be far off.", "The response is on a k-mesh of 343 points, with a smearing of 0.1 eV.", "A metal's distant couplings converge slowly. In our test on 142 metals of up to 16 atoms, by the force theorem, a k-mesh 1.5 times as fine, with the couplings faded out by 36 Å, changed the mean-field temperature by a median 1%. It changed those stiffnesses and magnon speeds that we would give as values by a median 3%, and one in ten by over 14%, and it reversed the order's stability against small turns in 9 of the metals.", "The remaining notes are on the crystal's structure and ground state.", "DFT often gives a metal weak moments that the real one lacks, so this one's may not be real."]}, "run_times": {"this_property": ["r²SCAN single point (14 atoms, 4×4×4 k-mesh, spin-polarised, light settings): 12 s on 4 vCPUs (AMD EPYC).", "r²SCAN single point with exchange couplings (14 atoms, 7×7×7 k-mesh, spin-polarised): 4.7 min on 8 vCPUs (Intel Xeon).", "UppASD, classical Heisenberg Monte Carlo temperature scan with the model's ground state and spin waves (4 spins and 1,684 couplings per cell, supercells of some thousands of spins): 6.2 min on 2 vCPUs (Intel Xeon).", "Together these used 51 vCPU-minutes."]}}